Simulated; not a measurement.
{"material": "F-43m ZnS(100) on Fdd2 TiP₂S₆(100)", "family": "junctions of semiconductors and insulators", "design": {"substrate": "TiP2S6", "film": "ZnS", "fit": 1}, "method": "One abrupt interface between two stoichiometric slabs in vacuum, at 0 K, with the film strained to the substrate. Indices are on the axes of each space group's standard setting. Each crystal was relaxed beforehand in r²SCAN+rVV10 in VASP. The learned potential PET-MAD ranked its faces and endings, and with D3 chose the arrangement, and but for magnetic metals and some other magnets set the film's thinning and inner displacements and each slab's far face, which DFT holds as they are. r²SCAN+rVV10 in our DFT code (PAW, 480 eV, dipole correction) relaxed up to 6 Å on each side of the interface, and the same atoms of each slab alone, for up to three pairs of endings. The values are those of the pair with the highest work of separation less the cost of its two cuts, which is the potential's less what the bare slabs gain in DFT. Band edges are those of the unstrained bulk crystals in HSE06, plus any spin–orbit shift from r²SCAN in VASP, lined up by the atoms' potentials in each slab's middle, and followed to the interface along any field there.", "check_against_measurements": {"summary": "The valence offsets were compared with published measurements on 103 pairs, whatever face was measured, and the conduction offsets on 40, many of them derived from measured gaps. They were 0.91 and 0.93 eV off (root mean square). Half of the valence offsets were within 0.38 eV, but 19 missed by over 1 eV, and the worst by 3.9 eV. Sorted afterwards, those with a face that is said to be made neutral by a partly filled plane, or with a warning of a field, did no better than predicting no change, and those with a gap of over 6 eV were about 1.2 eV off. The work and the dipole are unchecked. About a fifth of the library was added after this comparison: most of its magnets, ordered alloys and semimetals, every crystal of over 24 atoms, and those with Pr, Nd or a noble gas.", "properties": {"valence offset": {"bar": "missed, with a mean error in a change of 0.92 eV, against a bar of 0.35 and 1.76 for predicting no change", "least_change_taken_as_resolved": "0.95 eV"}, "conduction offset": {"bar": "missed, with a mean error in a change of 0.70 eV, against a bar of 0.35 and 1.42 for predicting no change", "least_change_taken_as_resolved": "0.95 eV"}}}, "known_limit": "Our DFT code often warns that a k-mesh, which is shifted off Γ, lacks the crystal's symmetry. For 107 bulk crystals with that warning, the HSE06 gaps were within 0.1 eV of VASP's. Its effect on the slabs is untested.", "warnings": ["Nothing tests how far the two crystals would react in time, or whether this interface could be grown. Other faces, endings or oxygen contents can give very different values."], "caution": "Some of these results are doubtful; see the notes after them.", "substrate": {"formula": "TiP2S6", "space_group": "Fdd2", "lattice_lengths_A": [7.633, 11.07, 21.064], "face": "(100)", "cells_in_the_ending": 1, "outer_planes_before_relaxing": "S₂, P at 1.2 Å, TiS₄ at 2.0 Å, P₂ at 3.0 Å (the cut goes through a plane of TiS₆, and leaves it partly filled, with S₂)", "on_the_relaxed_bare_face": "each element's outermost atom lies at a depth of 0.0 Å for S, 1.1 Å for P and 2.2 Å for Ti", "hse06_gap_eV": 2.33, "r2scan_rvv10_gap_without_spin_orbit_coupling_eV": 1.57, "spin_orbit_coupling_included": false, "bare_ionisation_energy_eV": 7.03, "bare_electron_affinity_eV": 4.7}, "film": {"formula": "ZnS", "space_group": "F-43m", "lattice_lengths_A": [5.37, 5.37, 5.37], "face": "(100)", "cells_in_the_ending": 2, "outer_planes_before_relaxing": "Zn, S₂ at 1.3 Å, Zn₂ at 2.7 Å", "on_the_relaxed_bare_face": "each element's outermost atom lies at a depth of 0.0 Å for Zn and 0.2 Å for S", "note": "The lattice lengths are the unstrained crystal's, and the bare levels the strained film's.", "hse06_gap_eV": 3.4, "r2scan_rvv10_gap_without_spin_orbit_coupling_eV": 2.7, "spin_orbit_coupling_included": true, "bare_ionisation_energy_eV": 6.34, "bare_electron_affinity_eV": 2.93}, "fit": "8 cells of ZnS(100) on 1 of TiP₂S₆(100), with [001] along [010], in 116.6 Å² and 202 atoms; the film is strained by +3.1% and −1.9% in the plane and −0.6% along its normal", "values": {"valence_offset_eV": 1.27, "conduction_offset_eV": 2.35, "work_of_separation_J_per_m2": 0.17, "shortest_distance_across_A": 2.43, "interface_dipole_eV": 0.58, "alignment": "staggered (type II), with the lower conduction edge in TiP₂S₆ and the higher valence edge in ZnS"}, "standard_errors": {}, "definitions": {"valence_offset_eV": "The film's valence edge less the substrate's.", "conduction_offset_eV": "The film's conduction edge less the substrate's.", "work_of_separation_J_per_m2": "The energy to part the interface into two relaxed slabs, with the film still strained.", "shortest_distance_across_A": "The shortest distance between an atom of the substrate and one of the film.", "interface_dipole_eV": "How far joining raises the film's levels against the substrate's, from where a common vacuum level puts them."}, "search": ["the learned potential PET-MAD, with D3's dispersion, relaxed 32 placings of 2 pairs of endings, and has a work of separation of 0.23 J/m² for this one", "TiP₂S₆ ends, before relaxing and in one cell of its face, in S₂, P at 1.2 Å, TiS₄ at 2.0 Å, P₂ at 3.0 Å (the cut goes through a plane of TiS₆, and leaves it partly filled, with S₂)", "ZnS(100) is made neutral by a partly filled outer plane, and ends, before relaxing and in 2 cells of its face, in Zn, S₂ at 1.3 Å, Zn₂ at 2.7 Å"], "other_endings": ["in the same DFT with ZnS ending in S, Zn₂ at 1.3 Å, S₂ at 2.7 Å, which ranks 0.12 J/m² behind: valence offset −0.59 eV, conduction offset +0.49 eV, dipole +0.46 eV and work of separation 0.34 J/m², with a bare ionisation energy of 8.07 eV for ZnS and S–S nearest across (its joined cell's furthest atom, of S, moved 2.44 Å; less sure, for a rearranged joined cell, a rearranged bare slab and the start of a reaction or of mixing)"], "bonding": "shortest distance across 2.43 Å (Zn–S, the film's atom first); contacts within 1.17 times their covalent radii and 0.7 Å of both atoms' shortest: Zn–S 0.9 per nm² at 2.43 Å", "structure": {"cell_A": [[11.07, 0.0, 0.0], [-5.535, 10.532, 0.0], [0.0, 0.0, 53.76]], "symbols": "S S P S S Ti S S P P S S S Ti S S S P P S S S Ti S S S P P S S S Ti S S S P P S S S Ti S S S P P S S S Ti S S S P P S S S Ti S S S P P S S S Ti S S S P P S S S Ti S S S P P S S Ti S S P S S Zn S S Zn Zn S S Zn Zn S S Zn Zn S S Zn Zn S S Zn Zn S S Zn Zn S S Zn Zn S S Zn Zn S S Zn Zn S S Zn Zn S S Zn Zn S S Zn Zn S S Zn Zn S S Zn Zn S S Zn Zn S S Zn Zn S S Zn Zn S S Zn Zn S S Zn Zn S S Zn Zn S S Zn Zn S S Zn Zn S S Zn Zn S S Zn Zn S S Zn Zn S S Zn Zn S S Zn Zn S S Zn", "substrate_atoms": 90, "positions_from_the_learned_potential_A": [[7.41, 0.26, 7.38], [8.14, 3.62, 7.66], [7.43, 1.81, 8.48], [5.14, 5.65, 8.92], [5.78, 2.41, 9.53], [7.09, 4.41, 9.54], [-0.29, 1.65, 9.4], [5.67, 8.95, 9.27], [8.92, 1.78, 10.17], [5.96, 7.12, 10.03], [8.62, 3.55, 11.17], [2.42, 0.29, 10.97], [-3.23, 6.52, 10.49], [11.05, 0.0, 11.15], [2.9, 7.03, 11.37], [8.65, 0.18, 11.36], [2.54, 3.62, 11.28], [4.83, 7.13, 11.94], [2.09, 1.85, 12.18], [5.47, 8.81, 12.88], [0.33, 5.54, 12.93], [0.23, 1.64, 12.96], [2.75, 5.27, 13.06], [5.33, 1.66, 13.19], [5.2, 5.48, 13.04], [0.22, 8.88, 13.21], [3.46, 1.86, 13.92], [0.7, 7.12, 14.12], [3.02, 3.61, 14.83], [7.96, 0.27, 14.85], [2.56, 6.91, 14.88], [5.54, 0.01, 14.98], [-2.56, 6.91, 15.07], [3.11, 0.27, 15.1], [8.05, 3.61, 15.12], [-0.7, 7.12, 15.83], [7.61, 1.86, 16.03], [-0.25, 8.88, 16.74], [5.88, 5.54, 16.76], [5.75, 1.64, 16.78], [-2.77, 5.27, 16.88], [-0.21, 1.64, 16.98], [-0.34, 5.54, 17.01], [5.79, 8.88, 17.02], [9.0, 1.86, 17.74], [6.23, 7.12, 17.94], [8.56, 3.61, 18.65], [2.43, 0.27, 18.67], [-2.98, 6.91, 18.69], [0.0, 0.01, 18.79], [2.98, 6.91, 18.89], [8.64, 0.27, 18.92], [2.51, 3.61, 18.93], [4.84, 7.12, 19.64], [2.07, 1.86, 19.85], [5.28, 8.88, 20.56], [0.34, 5.54, 20.58], [0.21, 1.64, 20.6], [2.77, 5.27, 20.7], [5.32, 1.64, 20.8], [5.19, 5.54, 20.82], [0.25, 8.88, 20.84], [3.46, 1.86, 21.55], [0.7, 7.12, 21.76], [2.99, 3.61, 22.47], [8.0, 0.12, 22.75], [2.58, 6.94, 22.46], [5.52, 0.0, 22.61], [-2.52, 6.85, 22.73], [3.11, 0.28, 22.76], [8.4, 3.4, 22.89], [-0.67, 7.13, 23.51], [7.65, 1.77, 23.85], [-0.29, 8.9, 24.41], [5.93, 5.27, 24.04], [5.7, 1.73, 24.36], [8.32, 5.19, 24.5], [-0.42, 1.16, 25.32], [-0.36, 5.6, 24.78], [5.75, 8.71, 24.4], [8.78, 1.8, 25.79], [6.0, 6.86, 25.25], [8.5, 3.68, 26.46], [-3.35, 6.75, 26.3], [4.24, 9.57, 26.07], [2.7, 7.79, 25.73], [7.95, 0.36, 26.94], [4.21, 6.78, 26.62], [5.08, 8.28, 27.85], [3.73, 4.91, 27.03], [0.95, 9.7, 46.38], [2.47, 8.24, 46.19], [10.51, 0.64, 46.19], [0.96, 7.07, 44.79], [3.73, 9.7, 44.82], [7.87, 0.47, 43.46], [5.12, 8.4, 43.46], [0.96, 9.7, 42.11], [3.73, 7.07, 42.13], [2.34, 8.38, 40.79], [10.64, 0.48, 40.79], [6.49, 7.07, 39.46], [3.72, 9.7, 39.46], [7.87, 0.48, 38.12], [5.11, 8.38, 38.12], [0.96, 9.7, 36.79], [3.72, 7.07, 36.79], [2.34, 8.38, 35.45], [10.64, 0.48, 35.45], [6.5, 7.06, 34.1], [3.72, 9.7, 34.13], [7.88, 0.47, 32.8], [5.11, 8.41, 32.81], [-4.6, 9.71, 31.41], [3.7, 7.06, 31.49], [2.17, 8.22, 30.12], [10.73, 0.61, 30.05], [3.76, 9.58, 29.57], [-4.58, 9.7, 46.38], [-3.06, 8.24, 46.19], [4.98, 0.64, 46.19], [6.49, 7.07, 44.79], [-1.81, 9.7, 44.82], [2.34, 0.47, 43.46], [-0.42, 8.4, 43.46], [-4.58, 9.7, 42.11], [-1.81, 7.07, 42.13], [-3.2, 8.38, 40.79], [5.11, 0.48, 40.79], [0.96, 7.07, 39.46], [-1.81, 9.7, 39.46], [2.34, 0.48, 38.12], [-0.43, 8.38, 38.12], [-4.58, 9.7, 36.79], [-1.81, 7.07, 36.79], [-3.2, 8.38, 35.45], [5.11, 0.48, 35.45], [0.94, 7.08, 34.1], [-1.83, 9.72, 34.11], [2.35, 0.5, 32.75], [-0.44, 8.4, 32.78], [0.96, 9.72, 31.42], [-1.81, 7.04, 31.44], [-3.31, 8.25, 30.07], [5.26, 0.65, 30.05], [-1.79, 9.71, 29.86], [6.49, 4.44, 46.38], [8.01, 2.97, 46.19], [-0.56, 5.91, 46.19], [6.49, 1.8, 44.79], [-1.81, 4.44, 44.82], [7.87, 5.73, 43.46], [-0.42, 3.14, 43.46], [6.49, 4.43, 42.11], [9.26, 1.8, 42.13], [7.87, 3.12, 40.79], [-0.43, 5.75, 40.79], [0.96, 1.8, 39.46], [-1.81, 4.43, 39.46], [7.87, 5.75, 38.12], [-0.43, 3.12, 38.12], [6.49, 4.43, 36.79], [9.26, 1.8, 36.79], [7.87, 3.12, 35.45], [-0.43, 5.75, 35.45], [0.96, 1.8, 34.08], [-1.79, 4.42, 34.11], [7.9, 5.73, 32.81], [-0.42, 3.13, 32.75], [0.98, 4.44, 31.35], [9.25, 1.78, 31.43], [7.71, 2.95, 30.09], [-0.33, 5.88, 30.01], [-1.85, 4.41, 29.73], [0.95, 4.44, 46.38], [2.47, 2.97, 46.19], [4.98, 5.91, 46.19], [0.96, 1.8, 44.79], [3.73, 4.44, 44.82], [2.34, 5.73, 43.46], [5.12, 3.14, 43.46], [0.96, 4.43, 42.11], [3.73, 1.8, 42.13], [2.34, 3.12, 40.79], [5.11, 5.75, 40.79], [6.49, 1.8, 39.46], [3.72, 4.43, 39.46], [2.34, 5.75, 38.12], [5.11, 3.12, 38.12], [0.96, 4.43, 36.79], [3.72, 1.8, 36.79], [2.34, 3.12, 35.45], [5.11, 5.75, 35.45], [6.49, 1.79, 34.12], [3.71, 4.44, 34.12], [2.31, 5.73, 32.81], [5.1, 3.11, 32.83], [6.48, 4.41, 31.47], [3.73, 1.88, 31.4], [2.3, 3.06, 30.03], [5.26, 5.91, 30.24], [3.74, 4.59, 29.37]], "relaxed_positions_A": [[7.41, 0.26, 7.38], [8.14, 3.62, 7.66], [7.43, 1.81, 8.48], [5.14, 5.65, 8.92], [5.78, 2.41, 9.53], [7.09, 4.41, 9.54], [-0.29, 1.65, 9.4], [5.67, 8.95, 9.27], [8.92, 1.78, 10.17], [5.96, 7.12, 10.03], [8.62, 3.55, 11.17], [2.42, 0.29, 10.97], [-3.23, 6.52, 10.49], [11.05, 0.0, 11.15], [2.9, 7.03, 11.37], [8.65, 0.18, 11.36], [2.54, 3.62, 11.28], [4.83, 7.13, 11.94], [2.09, 1.85, 12.18], [5.47, 8.81, 12.88], [0.33, 5.54, 12.93], [0.23, 1.64, 12.96], [2.75, 5.27, 13.06], [5.33, 1.66, 13.19], [5.2, 5.48, 13.04], [0.22, 8.88, 13.21], [3.46, 1.86, 13.92], [0.7, 7.12, 14.12], [3.02, 3.61, 14.83], [7.96, 0.27, 14.85], [2.56, 6.91, 14.88], [5.54, 0.01, 14.98], [-2.56, 6.91, 15.07], [3.11, 0.27, 15.1], [8.05, 3.61, 15.12], [-0.7, 7.12, 15.83], [7.61, 1.86, 16.03], [-0.25, 8.88, 16.74], [5.88, 5.54, 16.76], [5.75, 1.64, 16.78], [-2.77, 5.27, 16.88], [-0.21, 1.64, 16.98], [-0.34, 5.54, 17.01], [5.79, 8.88, 17.02], [9.0, 1.86, 17.74], [6.23, 7.12, 17.94], [8.56, 3.61, 18.65], [2.43, 0.27, 18.67], [-2.98, 6.91, 18.69], [0.0, 0.01, 18.79], [2.98, 6.91, 18.89], [8.64, 0.27, 18.92], [2.51, 3.61, 18.93], [4.84, 7.12, 19.64], [2.07, 1.86, 19.85], [5.28, 8.88, 20.56], [0.34, 5.54, 20.58], [0.21, 1.64, 20.6], [2.77, 5.27, 20.7], [5.32, 1.64, 20.8], [5.19, 5.54, 20.82], [0.25, 8.88, 20.84], [3.46, 1.86, 21.55], [0.69, 7.12, 21.77], [3.0, 3.62, 22.46], [8.01, 0.1, 22.76], [2.58, 6.92, 22.47], [5.54, 0.02, 22.62], [-2.55, 6.84, 22.72], [3.12, 0.29, 22.77], [8.37, 3.4, 22.88], [-0.7, 7.12, 23.5], [7.67, 1.77, 23.86], [-0.32, 8.91, 24.39], [5.92, 5.26, 24.03], [5.71, 1.72, 24.36], [8.3, 5.2, 24.52], [-0.4, 1.15, 25.31], [-0.37, 5.61, 24.78], [5.76, 8.71, 24.42], [8.81, 1.79, 25.77], [5.95, 6.84, 25.27], [8.5, 3.67, 26.44], [-3.39, 6.71, 26.32], [4.24, 9.54, 26.08], [2.69, 7.84, 25.7], [7.96, 0.35, 26.93], [4.17, 6.78, 26.64], [5.06, 8.26, 27.87], [3.62, 4.96, 27.1], [0.95, 9.71, 46.38], [2.47, 8.24, 46.19], [10.51, 0.65, 46.19], [0.96, 7.07, 44.79], [3.73, 9.71, 44.82], [7.87, 0.48, 43.46], [5.12, 8.41, 43.46], [0.96, 9.71, 42.11], [3.73, 7.08, 42.13], [2.34, 8.39, 40.79], [10.64, 0.49, 40.79], [6.49, 7.07, 39.46], [3.72, 9.71, 39.46], [7.88, 0.49, 38.12], [5.11, 8.39, 38.12], [0.96, 9.71, 36.79], [3.72, 7.07, 36.79], [2.34, 8.39, 35.45], [10.64, 0.49, 35.45], [6.5, 7.07, 34.11], [3.72, 9.71, 34.13], [7.88, 0.48, 32.79], [5.11, 8.42, 32.8], [-4.58, 9.71, 31.42], [3.7, 7.07, 31.5], [2.16, 8.22, 30.1], [10.76, 0.62, 30.03], [3.71, 9.65, 29.77], [-4.58, 9.71, 46.38], [-3.06, 8.24, 46.19], [4.98, 0.65, 46.19], [6.5, 7.07, 44.79], [-1.81, 9.71, 44.82], [2.34, 0.48, 43.46], [-0.42, 8.41, 43.46], [-4.58, 9.71, 42.11], [-1.81, 7.08, 42.13], [-3.19, 8.39, 40.79], [5.11, 0.49, 40.79], [0.96, 7.07, 39.46], [-1.81, 9.71, 39.46], [2.34, 0.49, 38.12], [-0.43, 8.39, 38.12], [-4.58, 9.71, 36.79], [-1.81, 7.07, 36.79], [-3.19, 8.39, 35.45], [5.11, 0.49, 35.45], [0.95, 7.08, 34.11], [-1.82, 9.72, 34.12], [2.35, 0.5, 32.75], [-0.45, 8.4, 32.79], [0.94, 9.72, 31.43], [-1.8, 7.05, 31.44], [-3.31, 8.25, 30.05], [5.26, 0.66, 30.03], [-1.8, 9.72, 29.87], [6.49, 4.44, 46.38], [8.01, 2.98, 46.19], [-0.56, 5.91, 46.19], [6.5, 1.81, 44.79], [-1.81, 4.44, 44.82], [7.87, 5.74, 43.46], [-0.42, 3.14, 43.46], [6.49, 4.44, 42.11], [9.26, 1.81, 42.13], [7.88, 3.12, 40.79], [-0.43, 5.76, 40.79], [0.96, 1.81, 39.46], [-1.81, 4.44, 39.46], [7.88, 5.76, 38.12], [-0.43, 3.12, 38.12], [6.49, 4.44, 36.79], [9.26, 1.81, 36.79], [7.88, 3.12, 35.45], [-0.43, 5.76, 35.45], [0.96, 1.81, 34.1], [-1.79, 4.43, 34.12], [7.9, 5.74, 32.8], [-0.42, 3.14, 32.75], [0.99, 4.44, 31.37], [9.26, 1.8, 31.44], [7.72, 2.96, 30.07], [-0.31, 5.89, 30.01], [-1.83, 4.42, 29.81], [0.95, 4.44, 46.38], [2.47, 2.98, 46.19], [4.98, 5.91, 46.19], [0.96, 1.81, 44.79], [3.73, 4.44, 44.82], [2.34, 5.74, 43.46], [5.12, 3.14, 43.46], [0.96, 4.44, 42.11], [3.73, 1.81, 42.13], [2.34, 3.12, 40.79], [5.11, 5.76, 40.79], [6.49, 1.81, 39.46], [3.72, 4.44, 39.46], [2.34, 5.76, 38.12], [5.11, 3.12, 38.12], [0.96, 4.44, 36.79], [3.72, 1.81, 36.79], [2.34, 3.12, 35.45], [5.11, 5.76, 35.45], [6.5, 1.8, 34.12], [3.72, 4.44, 34.13], [2.32, 5.74, 32.8], [5.1, 3.12, 32.82], [6.49, 4.41, 31.48], [3.73, 1.87, 31.41], [2.27, 3.04, 30.02], [5.27, 5.92, 30.21], [3.73, 4.57, 29.5]], "largest_force_eV_per_A": 0.031}, "notes_on_the_results": {"warnings": ["TiP₂S₆'s bare levels, and so the dipole, are those of its partly filled plane, and may be far from a real surface's. So may the line-up, where the crystals hardly bond.", "ZnS's bare levels, and so the dipole, are those of its partly filled plane, and may be far from a real surface's. So may the line-up, where the crystals hardly bond.", "The joined cell has rearranged, moving an atom of S in TiP₂S₆ by 2.2 Å, and another search could end elsewhere.", "Alone, the slab of TiP₂S₆ has rearranged, moving an atom of Ti by 1.5 Å, much as in the joined cell. Its bare levels are that slab's, and the work is measured against it."]}, "run_times": ["structure search with the learned potential PET-MAD and D3 (202 atoms): 533 s on 16 vCPUs (AMD EPYC).", "r²SCAN+rVV10 potentials and edges of a bulk crystal in our DFT code, 2 runs (2 to 18 atoms): 4 to 48 s each on 16 vCPUs (AMD EPYC, Intel Xeon).", "HSE06 band edges of a bulk crystal in our DFT code, 2 runs (2 to 18 atoms): 9 to 22 s each on 16 vCPUs (AMD EPYC, Intel Xeon).", "r²SCAN+rVV10 relaxation of a slab in our DFT code, 6 runs (90 to 202 atoms): 76 to 3,940 s each on 16 vCPUs (Intel Xeon).", "r²SCAN+rVV10 single point of a slab in our DFT code, 5 runs (90 to 202 atoms): 55 to 254 s each on 16 vCPUs (Intel Xeon)."]}